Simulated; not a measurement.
{"title": "A radical breaks one of a surface atom's bonds (the etchant: H; the surface: amorphous Si₃N₄ with 4.3 F and 4.3 NH per nm²; the site: 2; the bond: to *N (a back bond); the atom's end groups: F₂; the atom's bonds to the solid: 2; the atom that the radical attacks: the reacting one; the earlier steps: 1 × HF)", "sort": "a radical breaks one of a surface atom's bonds", "series": [{"series": "A radical breaks one of a surface atom's bonds (the surface: amorphous Si₃N₄ with 4.3 F and 4.3 NH per nm²; the site: 2; the bond: to *N (a back bond); the atom's end groups: F₂; the atom's bonds to the solid: 2; the atom that the radical attacks: the reacting one; the earlier steps: 1 × HF)", "what_changes": "the etchant", "here": "H"}, {"series": "A radical breaks one of a surface atom's bonds (the etchant: H; the surface: amorphous Si₃N₄ with 4.3 F and 4.3 NH per nm²; the site: 2; the bond: to *N (a back bond); the atom's end groups: F₂; the atom's bonds to the solid: 2; the earlier steps: 1 × HF)", "what_changes": "the atom that the radical attacks", "here": "the reacting one"}, {"series": "A radical breaks one of a surface atom's bonds (the etchant: H; the atom's end groups: F₂; the atom's bonds to the solid: 2; the atom that the radical attacks: the reacting one; the earlier steps: 1 × HF; the kind of bond: one to the solid)", "what_changes": "the surface and its site", "here": "amorphous Si₃N₄ with 4.3 F and 4.3 NH per nm²; site 2; (*N)₂SiF₂; bond to *N (a back bond)"}, {"series": "A radical breaks one of a surface atom's bonds (the etchant: H; the surface: amorphous Si₃N₄ with 4.3 F and 4.3 NH per nm²; the site: 2; the atom's end groups at first: F; the atom that the radical attacks: the reacting one; the kind of bond: one to the solid; the earlier steps' gas: HF)", "what_changes": "the number of earlier steps on that atom", "here": "1, (*N)₂SiF₂, bond to *N (a back bond)"}], "method": "The structures were to be converged with r²SCAN+rVV10 on a slab, in VASP 6.6.1, after any search for them with a learned potential.", "no_result": "The potential found no product of an earlier step that holds together. ", "run_times": ["search for the lowest product with the learned potential PET-MAD and D3(BJ), 2 runs (97 atoms): 354 to 442 s each on 16 vCPUs (AMD EPYC, Intel Xeon)."]}